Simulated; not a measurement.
{"reaction": "Ru(C2H5)Cp(CO)2 + SiF(OH)(OSiH3)2 → Ru(OSiF(OSiH3)2)Cp(CO)2 + C2H6", "site": "SiF(OH)(OSiH3)2 stands for a silanol beside a fluoride. The surface is silica.", "what": "Exchange. It breaks Ru–C and H–O, and makes Ru–O and H–C.", "abbreviations": {"Cp": "cyclopentadienyl, C5H5"}, "about": "In area-selective deposition, unwanted growth often starts at a few sites or flaws of the surface that should stay bare. This is one first reaction at such a site, of a precursor, a fragment of one, an inhibitor, a co-reactant or a by-product. The second reactant is a small molecule that stands for one site of a surface, and its other groups only cap the bonds that would go on into the solid. It's free in the gas, so it lacks the solid's stiffness, crowding and neighbouring sites, and a cap that bends round and binds can set a value or a trend. Each molecule is taken as a monomer, though some dimerise, as many of Al's do. The entropies and rates are those of two free molecules, so they don't give a chance of sticking to a surface. The reaction was listed by rule, so the same pair may react faster in another way, and its molecules may never have been made. A complex may be held by a cap, and needn't be the lowest. Formulas show which atoms were joined at the start, and no multiple bonds.", "method": {"program": "PySCF 2.15.1, in Gaussian basis sets with density fitting. Elements beyond Kr have scalar-relativistic core potentials, and lighter ones no relativity.", "search": "The learned potential OrbMol-v2 searched each molecule's shapes, conformers and spins. It sought the path from random guesses with the bonds half made, and by drawing the free molecules together, and followed each saddle down on both sides. Isomers of one complex are taken to interconvert freely.", "structures": "The lowest few forms of each molecule and the lowest path's saddles were relaxed in ωB97X-D3(BJ), in def2-TZVP with def2-SVP on C and H. So were that path's intermediates, and the reactants' complex and the deepest one where the potential binds them by over 34 kJ/mol, in one whole spin. That functional also gave the harmonic vibrations (by finite differences), the dipoles, the Mayer bond orders and the Hirshfeld charges, whose free atoms are spherical, spin-restricted Hartree–Fock ones.", "energies": "Single points on those structures in def2-TZVPD, with no counterpoise correction. ωB97M-V is the main method, and each molecule has the spin that is lowest in it. Open shells are unrestricted, and so is a singlet saddle, pair's complex or molecule with a partly filled d shell, where ωB97X-D3(BJ) finds that lower. Those states were tested for stability only in that functional, from which the others start. The d⁰ molecules of Cr, Ru and Os were tested too, unless a doubt says otherwise, but are taken as open shells only where all four functionals prefer that by 8 kJ/mol or more, since exact exchange favours it. Other singlet molecules are restricted and untested. r²SCAN has no exact exchange, and usually puts barriers too low. Spin–orbit coupling is left out, but for the levels of free O, OH and halogen atoms, which are from separate first-order PBE0 runs in our DFT code.", "thermal_terms": "Ideal gases at 1 bar, of rigid rotors with unscaled harmonic vibrations, each in one conformer. The entropy of modes under about 100 cm⁻¹ is damped by Grimme's formula. All the methods share these terms.", "rates": "Transition-state theory from the free reactants over each saddle, with Eckart's tunnelling. That is in series with their meeting, as hard spheres 5 Å across, and with the products' parting, by detailed balance with such a meeting (or for a single product, with its falling apart at kT/h). They're forward rates, in the limit of high pressure, with any complex in a steady state. An error of 10 kJ/mol changes one eightfold at 300 °C. The shared entropies' error can be tenfold too, and isn't in the spread."}, "known_errors": ["Against measurements on small molecules, ωB97M-V missed three of our five marks. Its reaction enthalpies are off by 7 kJ/mol on average (8%) in 27 cases with no transition metal, which passed, and by 20 (24%) in 14 with one, which missed. Its 16 rates of abstraction are off threefold on average, which passed. Its 12 other rates are off twentyfold, and their changes between like cases by 106%, which missed. The worst are its only two of transition metals: Ti(NMe2)4 with NH3 is ten million times too slow, for no known reason, and Fe(CO)4 with H2, which changes spin, 20,000 times too fast. Its 20 activation energies are off by 7 kJ/mol (42%), which missed. In that order CCSD(T), which lacks that Ti case, is off by 6%, 16%, elevenfold, eightfold and 21%. Four more cases have no calculated rate. Nearly all the rates are of silanes and germanes, and none is of Mo, W, Ru, Rh or Ir, nor of an exchange between centres, a silylation, an addition to an oxo or a transfer of O.", "In 47 random cases with a rate, most of them small, a separate search from other random starts gave one over ten times higher in 1 (2%), by 300,000 times, and over ten times lower in 2.", "DFT refines only the potential's lowest saddle for a stage, unless that fails. ", "No site's model was checked against a measurement on a surface. So a small difference between two sites may be chance."], "molecules": {"Ru(C2H5)Cp(CO)2": {"spin": "singlet", "reacting_bonds": ["Ru–C 2.13 Å, order 0.91"], "charges_e": ["Ru +0.33"], "dipole_D": 2.94, "symmetry_number": 1}, "SiF(OH)(OSiH3)2": {"spin": "singlet", "reacting_bonds": ["H–O 0.96 Å, order 0.93"], "dipole_D": 1.27, "symmetry_number": 1}, "Ru(OSiF(OSiH3)2)Cp(CO)2": {"spin": "singlet", "reacting_bonds": ["Ru–O 2.06 Å, order 0.60"], "charges_e": ["Ru +0.41"], "dipole_D": 5.9, "symmetry_number": 1}, "C2H6": {"spin": "singlet", "reacting_bonds": ["H–C 1.10 Å, order 0.98"], "dipole_D": 0.0, "symmetry_number": 6}}, "reaction_enthalpy_at_298_K_kJ_mol": {"ωB97M-V": -36.8, "PW6B95-D3(BJ)": -36.8, "PBE0-D3(BJ)": -22.8, "r²SCAN-D4": -28.1, "range": "14.0 kJ/mol, 45% of their mean size", "signs": "agree"}, "of_which_zero_point_kJ_mol": 0.4, "reaction_entropy_at_298_K_J_mol_K": -55.2, "ωB97M-V_reaction_free_energy_at_1_bar_kJ_mol": {"100 °C": -15.8, "200 °C": -9.7, "300 °C": -3.4, "400 °C": 3.1}, "paths": [{"whole_spin": "singlet", "tries": 408, "path": "The lowest found. A lower one may exist.", "stages": [{"saddle_between": "the reactants' complex and an intermediate that of the reacting bonds has only the old Ru–C and the new H–C, by descents on the potential, whose saddle is like this one", "imaginary_mode_cm-1": "901i", "enthalpy_over_the_free_reactants_at_298_K_kJ_mol": {"ωB97M-V": 107.8, "PW6B95-D3(BJ)": 112.8, "PBE0-D3(BJ)": 112.4, "r²SCAN-D4": 111.7, "range": "5.0 kJ/mol, 4% of their mean size", "signs": "agree"}, "of_which_zero_point_kJ_mol": -6.8, "entropy_at_298_K_J_mol_K": -216.1, "parting": ["Ru–C 2.36 Å, order 0.52", "H–O 1.49 Å, order 0.20"], "forming": ["Ru–O 3.03 Å, order 0.03", "H–C 1.28 Å, order 0.47"], "other_bonds_between_the_two": ["Ru–H 1.96 Å, order 0.16"], "charge_on_the_first_reactants_atoms_e": 0.53, "structure_Å": "Ru 0.00 0.00 0.00; C -0.52 -2.29 -0.23; H -1.46 -2.73 0.13; H 0.17 -2.40 0.62; C -0.01 -3.03 -1.47; H 0.04 -4.12 -1.29; H -0.70 -2.86 -2.31; H 0.99 -2.70 -1.77; C -0.47 2.02 0.73; H -0.36 2.91 0.12; C -1.66 1.22 0.87; H -2.62 1.39 0.38; C -1.37 0.17 1.77; H -2.07 -0.63 2.03; C -0.01 0.28 2.20; H 0.49 -0.36 2.92; C 0.54 1.44 1.56; H 1.55 1.83 1.69; C 1.79 -0.50 -0.29; O 2.90 -0.75 -0.41; C -0.23 0.43 -1.86; O -0.32 0.77 -2.94; O -2.42 -0.99 -1.54; H -1.24 -1.35 -0.69; Si -3.89 -0.86 -1.02; F -4.00 -1.05 0.58; O -4.91 -1.98 -1.66; Si -4.45 -3.22 -2.63; H -3.41 -4.06 -1.98; H -3.93 -2.73 -3.93; H -5.65 -4.06 -2.87; O -4.54 0.63 -1.27; Si -4.04 1.74 -2.38; H -3.80 1.13 -3.71; H -2.79 2.40 -1.92; H -5.09 2.78 -2.49"}, {"no_saddle_in_DFT": "The potential has one between an intermediate that of the reacting bonds has only the old Ru–C and the new H–C and the products' complex. DFT converged one from it, but its descents didn't reach those minima.", "electronic_energy_of_the_potentials_saddle_over_the_free_reactants_kJ_mol": {"ωB97M-V": 100.5, "PW6B95-D3(BJ)": 97.4, "PBE0-D3(BJ)": 115.9, "r²SCAN-D4": 113.8, "range": "18.5 kJ/mol, 17% of their mean size", "signs": "agree"}}], "lowest_complexes_found": [{"what": "the reactants' complex", "enthalpy_over_the_free_reactants_at_298_K_kJ_mol": {"ωB97M-V": -25.8, "PW6B95-D3(BJ)": -28.4, "PBE0-D3(BJ)": -26.2, "r²SCAN-D4": -25.3, "range": "3.1 kJ/mol, 12% of their mean size", "signs": "agree"}, "entropy_at_298_K_J_mol_K": -201.2, "parting": ["Ru–C 2.14 Å, order 0.90", "H–O 0.97 Å, order 0.87"], "forming": ["Ru–O 3.75 Å, order 0.00", "H–C 2.57 Å, order 0.00"], "charge_on_the_first_reactants_atoms_e": 0.12}]}], "rates": {"°C": [100, 200, 300, 400], "log10_rate_constant_cm3_per_molecule_and_s": {"ωB97M-V": [-32.6, -29.4, -27.3, -25.7], "PW6B95-D3(BJ)": [-33.3, -30.0, -27.7, -26.1], "PBE0-D3(BJ)": [-33.3, -29.9, -27.7, -26.1], "r²SCAN-D4": [-33.2, -29.8, -27.6, -26.0], "range": [0.7, 0.6, 0.4, 0.4]}, "ωB97M-V_log10_chance_per_collision": [-23.0, -19.8, -17.7, -16.2], "ωB97M-V_limited_at_300_°C_by": "a saddle", "ωB97M-V_tunnelling_factor_at_the_highest_saddle": [1.8, 1.4, 1.3, 1.2]}, "doubts": ["Some of these results are doubtful; see the notes after them."], "notes_on_the_results": {"doubts": ["A stage of the singlet path has no saddle in DFT, and its rate takes that stage to be no bottleneck."]}, "run_times": ["search over shapes, conformers and spins, with the learned potential OrbMol-v2, 3 runs (8 to 22 atoms): 12 to 219 s each on 4 vCPUs (AMD EPYC).", "ωB97X-D3(BJ) relaxations and vibrations, and single points in four functionals, in PySCF, 2 runs (14 to 22 atoms): 922 to 4,046 s each on 8 vCPUs (AMD EPYC).", "search over shapes, conformers and spins, with the learned potential OrbMol-v2 (28 atoms): 213 s on 16 vCPUs (Intel Xeon).", "ωB97X-D3(BJ) relaxations and vibrations, and single points in four functionals, in PySCF (28 atoms): 7,707 s on 32 vCPUs (AMD EPYC).", "ωB97X-D3(BJ) relaxations and vibrations, and single points in four functionals, in PySCF (8 atoms): 34 s on 4 vCPUs (AMD EPYC).", "search for a reaction's path, with the learned potential OrbMol-v2, 3 runs (36 atoms): 2,752 to 3,575 s each on 16 vCPUs (AMD EPYC).", "ωB97X-D3(BJ) saddle search and vibrations, and single points in four functionals, in PySCF, 2 runs (36 atoms): 11,386 to 46,942 s each on 32 vCPUs (AMD EPYC).", "ωB97X-D3(BJ) relaxation of a complex, its vibrations, and single points in four functionals, in PySCF (36 atoms): 12,704 s on 32 vCPUs (AMD EPYC).", "ωB97X-D3(BJ) relaxation of a complex, in PySCF (36 atoms): 10,813 s on 32 vCPUs (AMD EPYC)."]}